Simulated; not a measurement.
{"material": "amorphous Si₈₈Ti₇Y₅ oxide", "family": "silicate, aluminate and oxynitride glasses", "design": {"Al": 0, "Mg": 0, "Sr": 0, "La": 0, "Y": 5, "Sc": 0, "Ta": 0, "Ti": 7, "nitrogen": 0}, "nominal_atomic_percent": {"Si": 29.58, "Ti": 2.35, "Y": 1.68, "O": 66.39}, "method": "One small cell of this glass, which a learned potential quenched from the melt. r²SCAN in the DFT code relaxed the atoms without spin, in a cell whose volume the potential had set, and HSE06 was run on the result. A gap lies between a cell's highest filled and lowest empty levels at Γ, so tail and defect states count. The formation energy is from the elements' crystals and O₂ and N₂ molecules, with no correction. The quench is many orders of magnitude faster than any real melt's, and the glass has no hydrogen or pores, so a deposited film may be denser or lighter. This composition may crystallise or unmix when it is really melted.", "check_against_measurements": "None of these values has been checked against measurements.", "atoms_in_the_cell": {"O": 53, "Si": 24, "Ti": 1, "Y": 2}, "shows_crystalline_order": false, "formation_energy_ev_per_atom": -2.982, "r2scan_gap_ev": 2.616, "hse06_gap_ev": 3.92, "relaxation": {"converged": true, "steps": 6, "energy_change_ev": -0.117, "largest_force_left_ev_per_angstrom": 0.065}, "structure_from_the_learned_potential": {"cubic_cell_side_angstrom": 10.728, "positions_angstrom": {"O": [[8.15, 4.046, 5.465], [8.049, 5.366, 2.244], [8.079, 7.984, 7.4], [10.608, 4.742, 1.756], [3.593, 5.665, 6.282], [4.055, 4.008, 10.041], [2.044, 7.362, 1.735], [1.164, 1.453, 4.647], [6.806, 4.224, 10.225], [9.538, 9.09, 9.37], [5.143, 10.09, 7.191], [3.292, 8.353, 6.411], [5.189, 6.322, 10.475], [8.21, 2.076, 9.882], [5.373, 2.795, 1.628], [9.999, 8.165, 5.635], [10.04, 5.858, 4.087], [5.323, 0.779, 9.431], [9.427, 1.158, 5.735], [2.692, 10.289, 8.088], [9.997, 7.279, 1.93], [3.55, 1.709, 3.413], [9.444, 4.43, 10.25], [5.478, 3.613, 6.047], [7.085, 1.191, 7.279], [7.834, 9.966, 5.686], [5.834, 7.662, 1.849], [6.079, 6.121, 5.79], [5.446, 5.119, 8.153], [6.918, 0.25, 0.724], [7.185, 9.926, 8.86], [2.563, 2.042, 9.073], [0.57, 9.059, 0.519], [1.346, 4.0, 10.301], [4.384, 0.344, 1.269], [2.84, 2.432, 0.979], [7.734, 7.71, 4.561], [8.14, 2.365, 1.725], [1.482, 6.783, 5.3], [3.298, 0.225, 5.606], [7.369, 7.69, 10.094], [9.486, 0.256, 0.597], [0.454, 6.439, 10.529], [5.128, 9.066, 10.624], [0.872, 1.202, 7.211], [10.59, 3.347, 6.184], [8.514, 3.908, 7.962], [9.983, 5.749, 6.615], [3.94, 7.252, 4.098], [0.667, 0.303, 9.604], [7.036, 1.762, 4.807], [2.408, 10.088, 3.312], [6.369, 4.07, 3.621]], "Si": [[9.309, 4.275, 6.576], [6.738, 3.354, 5.054], [3.584, 9.895, 6.788], [0.177, 1.784, 5.899], [7.86, 0.821, 5.871], [5.965, 7.671, 0.226], [1.714, 0.786, 8.5], [6.152, 0.176, 8.135], [2.55, 0.664, 4.221], [5.463, 10.667, 0.101], [10.401, 10.043, 10.369], [0.137, 4.882, 0.141], [8.207, 1.215, 0.548], [8.069, 8.596, 8.896], [0.626, 7.53, 1.024], [8.253, 3.661, 9.519], [10.595, 6.662, 5.393], [4.049, 1.86, 1.881], [2.704, 3.13, 10.259], [5.336, 4.907, 9.716], [9.622, 5.809, 2.537], [8.376, 8.433, 5.822], [5.123, 5.146, 6.577], [3.093, 7.014, 5.483]], "Ti": [[6.958, 3.707, 1.889]], "Y": [[3.569, 8.605, 2.365], [6.313, 6.503, 3.736]]}}, "structure_relaxed_by_dft": {"cubic_cell_side_angstrom": 10.728, "positions_angstrom": {"O": [[8.149, 3.998, 5.478], [8.046, 5.355, 2.264], [8.077, 7.947, 7.426], [10.619, 4.772, 1.756], [3.601, 5.659, 6.295], [4.052, 4.021, 10.032], [1.98, 7.313, 1.751], [1.166, 1.461, 4.631], [6.81, 4.224, 10.2], [9.525, 9.103, 9.366], [5.151, 10.088, 7.147], [3.292, 8.361, 6.398], [5.2, 6.325, 10.453], [8.226, 2.077, 9.866], [5.38, 2.801, 1.624], [10.002, 8.165, 5.655], [10.032, 5.892, 4.08], [5.307, 0.767, 9.399], [9.446, 1.189, 5.788], [2.72, 10.305, 8.096], [9.948, 7.285, 1.901], [3.566, 1.707, 3.405], [9.448, 4.417, 10.261], [5.462, 3.579, 6.041], [7.079, 1.213, 7.289], [7.873, 9.969, 5.778], [5.782, 7.649, 1.837], [6.108, 6.067, 5.777], [5.453, 5.106, 8.129], [6.909, 0.264, 0.697], [7.161, 9.917, 8.858], [2.571, 2.04, 9.104], [0.571, 9.064, 0.522], [1.347, 4.011, 10.305], [4.38, 0.377, 1.225], [2.84, 2.47, 1.0], [7.716, 7.76, 4.591], [8.132, 2.376, 1.7], [1.484, 6.777, 5.308], [3.283, 0.235, 5.605], [7.373, 7.706, 10.121], [9.484, 0.259, 0.586], [0.43, 6.448, 10.514], [5.13, 9.074, 10.608], [0.914, 1.234, 7.21], [10.631, 3.374, 6.178], [8.536, 3.899, 7.949], [9.955, 5.757, 6.6], [3.951, 7.23, 4.124], [0.668, 0.299, 9.592], [7.044, 1.723, 4.821], [2.411, 10.089, 3.309], [6.375, 4.021, 3.638]], "Si": [[9.327, 4.268, 6.558], [6.736, 3.307, 5.074], [3.581, 9.9, 6.778], [0.206, 1.807, 5.899], [7.887, 0.828, 5.905], [5.961, 7.679, 0.231], [1.735, 0.791, 8.501], [6.143, 0.174, 8.111], [2.553, 0.664, 4.214], [5.453, 10.67, 0.071], [10.401, 10.038, 10.359], [0.136, 4.895, 0.146], [8.202, 1.211, 0.518], [8.059, 8.591, 8.91], [0.583, 7.529, 1.016], [8.259, 3.665, 9.508], [10.601, 6.673, 5.397], [4.048, 1.868, 1.875], [2.705, 3.148, 10.269], [5.345, 4.911, 9.689], [9.62, 5.819, 2.529], [8.39, 8.427, 5.862], [5.125, 5.123, 6.548], [3.089, 7.004, 5.504]], "Ti": [[6.967, 3.698, 1.919]], "Y": [[3.511, 8.537, 2.395], [6.325, 6.535, 3.755]]}}, "run_times": ["a learned potential's quench at 7 K/ps in LAMMPS, 4 melts to a run, 4 runs (399 to 401 atoms): 3,579 to 3,643 s each on 4 vCPUs (AMD EPYC).", "a learned potential's quench of 6 small cells in LAMMPS (80 atoms): 177 s on 4 vCPUs (AMD EPYC).", "r²SCAN relaxation, 6 runs (80 atoms): 39 to 77 s each on 16 vCPUs (AMD EPYC, Intel Xeon).", "r²SCAN single point, 6 runs (80 atoms): 6 to 13 s each on 16 vCPUs (AMD EPYC, Intel Xeon).", "HSE06 single point, 6 runs (80 atoms): 13 to 30 s each on 16 vCPUs (AMD EPYC, Intel Xeon)."]}